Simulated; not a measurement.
{"series": "Diffusion of Cl along grain boundaries of Ru (hcp)", "what_changes": "the boundary", "about": "These values are gathered from the members' own records, and the series may have further members that aren't given here. A pair of members is compared in the methods that have both. The methods disagree on it if two put it in opposite orders, each by more than any stated margin, and it's otherwise too close to tell if one is within that margin. Signs are counted likewise. A percentage is null where the mean size is within the margin. Agreement between methods doesn't show that they're right.", "quantities": [{"quantity": "activation energy in the easiest direction, in eV", "methods_and_checks": ["r²SCAN forms and saddles in the DFT code, from a learned potential's search, with the other methods as single points on those structures, scaled to their own lattices. They're at 0 K, with one defect in a small periodic cell. Each activation energy counts from the lowest state in its own cell, so a boundary that binds the mover can have a higher one than the crystal and still carry more. H, B, C, N and O were made to travel only as interstitials. This sort missed its lab check, of activation energies in metals. Differences between guests in one metal were off by 0.41 eV, or 148% of their measured size. Differences between metals' self-diffusion were off by 0.50 eV, or 54% of their measured size. Most guests' measurements are of the triple product, which includes segregation, and were compared with the route's top over the guest in the perfect crystal. The median of three of our higher-energy boundaries stood for a polycrystal. Each was taken in its easiest direction, though a real polycrystal needs the harder ones too."], "members": [{"member": "Σ13 (31-40)[0001] symmetric tilt boundary", "r²SCAN": 2.16, "PBEsol": 2.03, "RPBE": 2.06}, {"member": "(10-11)[1-210] symmetric tilt boundary", "r²SCAN": 2.53, "PBEsol": 2.61, "RPBE": 2.41}, {"member": "(11-22)[1-100] symmetric tilt boundary", "r²SCAN": 2.97, "PBEsol": 3.01, "RPBE": 2.82}, {"member": "(10-13)[1-210] symmetric tilt boundary", "r²SCAN": 2.87, "PBEsol": 2.86, "RPBE": 2.72}, {"member": "(10-12)[1-210] symmetric tilt boundary", "r²SCAN": 2.03, "PBEsol": 2.11, "RPBE": 1.92}, {"member": "(11-21)[1-100] symmetric tilt boundary", "r²SCAN": 2.91, "PBEsol": 3.2, "RPBE": 2.75}, {"member": "(20-21)[1-210] symmetric tilt boundary", "r²SCAN": 2.49, "PBEsol": 2.76, "RPBE": 2.36}, {"member": "Σ7 (21-30)[0001] symmetric tilt boundary", "note": "For Cl as an interstitial, or on a site beside an interstitial Ru atom, at the boundary: in this narrow cell it can travel through its periodic image, by a closed row of displaced atoms or by leaving a part of itself behind, which is no lone defect's route. Such forms, and the hops whose proposed paths do so, were set aside. ", "r²SCAN": 1.54, "PBEsol": 1.46, "RPBE": 1.42}, {"member": "(11-23)[1-100] symmetric tilt boundary", "r²SCAN": 1.82, "PBEsol": 1.56, "RPBE": 1.7}, {"member": "(21-31) twin boundary", "r²SCAN": 1.68, "PBEsol": 1.48, "RPBE": 1.57}, {"member": "(11-24)[1-100] symmetric tilt boundary", "r²SCAN": 1.6, "PBEsol": 1.72, "RPBE": 1.49}], "agreement": {"margin": 0.05, "all methods": {"on_each_member's_sign": {"agree": 11, "disagree": 0}, "on_each_pair's_order": {"agree": 48, "disagree": 4, "too_close_to_tell": 3}}, "PBEsol against r²SCAN": {"on_each_member's_sign": {"agree": 11, "disagree": 0}, "on_each_pair's_order": {"agree": 48, "disagree": 4, "too_close_to_tell": 3}, "mean_difference": 0.0182, "mean_absolute_difference_as_percent_of_the_mean_size": 6.3, "mean_absolute_difference_in_changes_between_members_as_percent_of_their_mean_size": 32.5}, "RPBE against r²SCAN": {"on_each_member's_sign": {"agree": 11, "disagree": 0}, "on_each_pair's_order": {"agree": 53, "disagree": 0, "too_close_to_tell": 2}, "mean_difference": -0.125, "mean_absolute_difference_as_percent_of_the_mean_size": 5.6, "mean_absolute_difference_in_changes_between_members_as_percent_of_their_mean_size": 3.5}}}, {"quantity": "segregation energy of the lowest state, in eV (negative where it's bound)", "methods_and_checks": ["r²SCAN forms and saddles in the DFT code, from a learned potential's search, with the other methods as single points on those structures, scaled to their own lattices. They're at 0 K, with one defect in a small periodic cell. Each activation energy counts from the lowest state in its own cell, so a boundary that binds the mover can have a higher one than the crystal and still carry more. H, B, C, N and O were made to travel only as interstitials. This sort missed its lab check, of activation energies in metals. Differences between guests in one metal were off by 0.41 eV, or 148% of their measured size. Differences between metals' self-diffusion were off by 0.50 eV, or 54% of their measured size. Most guests' measurements are of the triple product, which includes segregation, and were compared with the route's top over the guest in the perfect crystal. The median of three of our higher-energy boundaries stood for a polycrystal. Each was taken in its easiest direction, though a real polycrystal needs the harder ones too."], "members": [{"member": "Σ13 (31-40)[0001] symmetric tilt boundary", "r²SCAN": -2.02, "PBEsol": -1.86, "RPBE": -1.82}, {"member": "(10-11)[1-210] symmetric tilt boundary", "r²SCAN": -0.69, "PBEsol": -0.72, "RPBE": -0.61}, {"member": "(11-22)[1-100] symmetric tilt boundary", "r²SCAN": -0.9, "PBEsol": -0.88, "RPBE": -0.81}, {"member": "(10-13)[1-210] symmetric tilt boundary", "r²SCAN": -1.41, "PBEsol": -1.33, "RPBE": -1.25}, {"member": "(10-12)[1-210] symmetric tilt boundary", "r²SCAN": -1.04, "PBEsol": -1.09, "RPBE": -0.91}, {"member": "(11-21)[1-100] symmetric tilt boundary", "r²SCAN": -1.13, "PBEsol": -1.13, "RPBE": -1.0}, {"member": "(20-21)[1-210] symmetric tilt boundary", "r²SCAN": -1.48, "PBEsol": -1.43, "RPBE": -1.33}, {"member": "Σ7 (21-30)[0001] symmetric tilt boundary", "note": "For Cl as an interstitial, or on a site beside an interstitial Ru atom, at the boundary: in this narrow cell it can travel through its periodic image, by a closed row of displaced atoms or by leaving a part of itself behind, which is no lone defect's route. Such forms, and the hops whose proposed paths do so, were set aside. ", "r²SCAN": -2.16, "PBEsol": -2.1, "RPBE": -1.91}, {"member": "(11-23)[1-100] symmetric tilt boundary", "r²SCAN": -2.2, "PBEsol": -2.11, "RPBE": -1.99}, {"member": "(21-31) twin boundary", "r²SCAN": -2.43, "PBEsol": -2.29, "RPBE": -2.21}, {"member": "(11-24)[1-100] symmetric tilt boundary", "r²SCAN": -1.88, "PBEsol": -1.93, "RPBE": -1.71}], "agreement": {"margin": 0.05, "all methods": {"on_each_member's_sign": {"agree": 11, "disagree": 0}, "on_each_pair's_order": {"agree": 52, "disagree": 1, "too_close_to_tell": 2}}, "PBEsol against r²SCAN": {"on_each_member's_sign": {"agree": 11, "disagree": 0}, "on_each_pair's_order": {"agree": 52, "disagree": 1, "too_close_to_tell": 2}, "mean_difference": 0.0427, "mean_absolute_difference_as_percent_of_the_mean_size": 4.2, "mean_absolute_difference_in_changes_between_members_as_percent_of_their_mean_size": 12.1}, "RPBE against r²SCAN": {"on_each_member's_sign": {"agree": 11, "disagree": 0}, "on_each_pair's_order": {"agree": 54, "disagree": 0, "too_close_to_tell": 1}, "mean_difference": 0.163, "mean_absolute_difference_as_percent_of_the_mean_size": 10.3, "mean_absolute_difference_in_changes_between_members_as_percent_of_their_mean_size": 9.1}}}, {"quantity": "activation energy in the easiest direction less the perfect crystal's, in eV", "methods_and_checks": ["r²SCAN forms and saddles in the DFT code, from a learned potential's search, with the other methods as single points on those structures, scaled to their own lattices. They're at 0 K, with one defect in a small periodic cell. Each activation energy counts from the lowest state in its own cell, so a boundary that binds the mover can have a higher one than the crystal and still carry more. H, B, C, N and O were made to travel only as interstitials. This sort missed its lab check, of activation energies in metals. Differences between guests in one metal were off by 0.41 eV, or 148% of their measured size. Differences between metals' self-diffusion were off by 0.50 eV, or 54% of their measured size. Most guests' measurements are of the triple product, which includes segregation, and were compared with the route's top over the guest in the perfect crystal. The median of three of our higher-energy boundaries stood for a polycrystal. Each was taken in its easiest direction, though a real polycrystal needs the harder ones too."], "members": [{"member": "Σ13 (31-40)[0001] symmetric tilt boundary", "r²SCAN": -1.85, "PBEsol": -2.05, "RPBE": -1.77}, {"member": "(10-11)[1-210] symmetric tilt boundary", "r²SCAN": -1.48, "PBEsol": -1.47, "RPBE": -1.41}, {"member": "(11-22)[1-100] symmetric tilt boundary", "r²SCAN": -1.04, "PBEsol": -1.06, "RPBE": -1.0}, {"member": "(10-13)[1-210] symmetric tilt boundary", "r²SCAN": -1.14, "PBEsol": -1.22, "RPBE": -1.1}, {"member": "(10-12)[1-210] symmetric tilt boundary", "r²SCAN": -1.98, "PBEsol": -1.96, "RPBE": -1.9}, {"member": "(11-21)[1-100] symmetric tilt boundary", "r²SCAN": -1.09, "PBEsol": -0.87, "RPBE": -1.07}, {"member": "(20-21)[1-210] symmetric tilt boundary", "r²SCAN": -1.52, "PBEsol": -1.31, "RPBE": -1.46}, {"member": "Σ7 (21-30)[0001] symmetric tilt boundary", "note": "For Cl as an interstitial, or on a site beside an interstitial Ru atom, at the boundary: in this narrow cell it can travel through its periodic image, by a closed row of displaced atoms or by leaving a part of itself behind, which is no lone defect's route. Such forms, and the hops whose proposed paths do so, were set aside. ", "r²SCAN": -2.47, "PBEsol": -2.62, "RPBE": -2.4}, {"member": "(11-23)[1-100] symmetric tilt boundary", "r²SCAN": -2.19, "PBEsol": -2.52, "RPBE": -2.12}, {"member": "(21-31) twin boundary", "r²SCAN": -2.33, "PBEsol": -2.59, "RPBE": -2.25}, {"member": "(11-24)[1-100] symmetric tilt boundary", "r²SCAN": -2.41, "PBEsol": -2.35, "RPBE": -2.33}], "agreement": {"margin": 0.05, "all methods": {"on_each_member's_sign": {"agree": 11, "disagree": 0}, "on_each_pair's_order": {"agree": 48, "disagree": 4, "too_close_to_tell": 3}}, "PBEsol against r²SCAN": {"on_each_member's_sign": {"agree": 11, "disagree": 0}, "on_each_pair's_order": {"agree": 48, "disagree": 3, "too_close_to_tell": 4}, "mean_difference": -0.0473, "mean_absolute_difference_as_percent_of_the_mean_size": 8.0, "mean_absolute_difference_in_changes_between_members_as_percent_of_their_mean_size": 32.7}, "RPBE against r²SCAN": {"on_each_member's_sign": {"agree": 11, "disagree": 0}, "on_each_pair's_order": {"agree": 52, "disagree": 0, "too_close_to_tell": 3}, "mean_difference": 0.0627, "mean_absolute_difference_as_percent_of_the_mean_size": 3.5, "mean_absolute_difference_in_changes_between_members_as_percent_of_their_mean_size": 3.5}}}, {"quantity": "activation energy of that mover's dilute flux in the easiest direction less the perfect crystal's, in eV (with the segregation energy counted)", "methods_and_checks": ["r²SCAN forms and saddles in the DFT code, from a learned potential's search, with the other methods as single points on those structures, scaled to their own lattices. They're at 0 K, with one defect in a small periodic cell. Each activation energy counts from the lowest state in its own cell, so a boundary that binds the mover can have a higher one than the crystal and still carry more. H, B, C, N and O were made to travel only as interstitials. This sort missed its lab check, of activation energies in metals. Differences between guests in one metal were off by 0.41 eV, or 148% of their measured size. Differences between metals' self-diffusion were off by 0.50 eV, or 54% of their measured size. Most guests' measurements are of the triple product, which includes segregation, and were compared with the route's top over the guest in the perfect crystal. The median of three of our higher-energy boundaries stood for a polycrystal. Each was taken in its easiest direction, though a real polycrystal needs the harder ones too."], "members": [{"member": "Σ13 (31-40)[0001] symmetric tilt boundary", "r²SCAN": -3.87, "PBEsol": -3.91, "RPBE": -3.58}, {"member": "(10-11)[1-210] symmetric tilt boundary", "r²SCAN": -2.17, "PBEsol": -2.19, "RPBE": -2.02}, {"member": "(11-22)[1-100] symmetric tilt boundary", "r²SCAN": -1.94, "PBEsol": -1.94, "RPBE": -1.82}, {"member": "(10-13)[1-210] symmetric tilt boundary", "r²SCAN": -2.55, "PBEsol": -2.55, "RPBE": -2.35}, {"member": "(10-12)[1-210] symmetric tilt boundary", "r²SCAN": -3.01, "PBEsol": -3.05, "RPBE": -2.81}, {"member": "(11-21)[1-100] symmetric tilt boundary", "r²SCAN": -2.22, "PBEsol": -2.01, "RPBE": -2.08}, {"member": "(20-21)[1-210] symmetric tilt boundary", "r²SCAN": -3.0, "PBEsol": -2.75, "RPBE": -2.8}, {"member": "Σ7 (21-30)[0001] symmetric tilt boundary", "note": "For Cl as an interstitial, or on a site beside an interstitial Ru atom, at the boundary: in this narrow cell it can travel through its periodic image, by a closed row of displaced atoms or by leaving a part of itself behind, which is no lone defect's route. Such forms, and the hops whose proposed paths do so, were set aside. ", "r²SCAN": -4.63, "PBEsol": -4.72, "RPBE": -4.31}, {"member": "(11-23)[1-100] symmetric tilt boundary", "r²SCAN": -4.39, "PBEsol": -4.63, "RPBE": -4.11}, {"member": "(21-31) twin boundary", "r²SCAN": -4.76, "PBEsol": -4.89, "RPBE": -4.46}, {"member": "(11-24)[1-100] symmetric tilt boundary", "r²SCAN": -4.29, "PBEsol": -4.29, "RPBE": -4.04}], "agreement": {"margin": 0.05, "all methods": {"on_each_member's_sign": {"agree": 11, "disagree": 0}, "on_each_pair's_order": {"agree": 53, "disagree": 1, "too_close_to_tell": 1}}, "PBEsol against r²SCAN": {"on_each_member's_sign": {"agree": 11, "disagree": 0}, "on_each_pair's_order": {"agree": 53, "disagree": 0, "too_close_to_tell": 2}, "mean_difference": -0.00909, "mean_absolute_difference_as_percent_of_the_mean_size": 2.8, "mean_absolute_difference_in_changes_between_members_as_percent_of_their_mean_size": 12.1}, "RPBE against r²SCAN": {"on_each_member's_sign": {"agree": 11, "disagree": 0}, "on_each_pair's_order": {"agree": 53, "disagree": 0, "too_close_to_tell": 2}, "mean_difference": 0.223, "mean_absolute_difference_as_percent_of_the_mean_size": 6.7, "mean_absolute_difference_in_changes_between_members_as_percent_of_their_mean_size": 6.5}}}]}